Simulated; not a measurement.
{"material": "R-3m As(0001) on Pm-3m Ca₃SnO(110)", "family": "metals on semiconductors and insulators", "design": {"substrate": "Ca3SnO", "film": "As", "fit": 1}, "method": "One abrupt interface between two stoichiometric slabs in vacuum, at 0 K, with the film strained to the substrate. Each crystal was relaxed beforehand in r²SCAN+rVV10 in VASP. The learned potential PET-MAD ranked its faces and endings, and with D3 chose the arrangement, and but for a ferromagnet set the film's thinning and inner displacements and each slab's far face, which DFT holds as they are. r²SCAN+rVV10 in our DFT code (PAW, 480 eV, dipole correction) relaxed up to 6 Å on each side of the interface, and the same atoms of each slab alone, for up to three pairs of endings. The values are those of the pair with the highest work of separation less what its two cuts cost in the potential. Band edges are those of the unstrained bulk crystals in HSE06, plus any spin–orbit shift from r²SCAN in VASP, lined up by the atoms' potentials in each slab's middle, and followed to the interface along any field there.", "check_against_measurements": {"summary": "The barriers were compared with published measurements on 249 pairs, whatever face was measured and with a pair's two barriers related by its measured gap, and were 0.45 eV off for electrons and 0.53 for holes (root mean square), with the largest misses on wide gaps. Their differences between two substrates under one metal beat predicting none, though for electrons only narrowly without the gaps of over 5 eV, but those between two metals on one substrate didn't: they were 0.44 eV off against 0.38, though 70% of those measured at 0.2 eV or more had the right sign. The works were compared with those of 62 pairs, mostly from liquid drops on ceramics or glass and then raised by 28% (the median by which the solid metals' calculated surface energies exceed their liquids' measured surface tensions), and were 0.76 J/m² too high on average, most of all on nitrides, SiC and diamond, and their differences were worse than predicting none (1.04 against 0.54 J/m²). The dipole is unchecked. Where two metals' barriers were calculated to differ by 0.65 eV or more, the measured difference was typically a third of that, so a ranking of metals is the calculation's, and may not hold in real contacts. The 25 electron barriers that were calculated at 0.6 eV or less, with 1.5 eV or more for holes, were 0.5 eV too low on average. About a fifth of the library was added after this comparison: most of its magnets, ordered alloys and semimetals, every crystal of over 24 atoms, and those with Pr, Nd or a noble gas. Eleven electron barriers with those metals, seven of them Cr's, were then 0.77 eV off, or 0.43 without Cr on BN, which was 2.2 eV too low. Three more were stopped unfinished.", "properties": {"electron barrier": {"bar": "missed, with an error in a change of substrate of 0.63 eV, against a bar of 0.40 and 1.31 for predicting no change", "least_change_taken_as_resolved": "0.65 eV"}, "hole barrier": {"bar": "missed, with an error in a change of substrate of 0.80 eV, against a bar of 0.40 and 1.71 for predicting no change", "least_change_taken_as_resolved": "0.8 eV"}}, "failed": {"a barrier's change between two metals on one substrate": "an error of 0.44 eV, against a bar of 0.40 and 0.38 for predicting no change", "work of separation": "an error in a change of 1.04 J/m², against a bar of 0.45 and 0.54 for predicting no change"}}, "known_limit": "An outer plane is only partly filled on Ca₃SnO(110) (which keeps Ca of a plane of Ca₂). Such a face's bare levels may be far from a real surface's, and so may the line-up where the crystals hardly bond. Against measurements of liquid metals on crystals with a gap, this method's works of separation did worse than predicting no change. They are those of ideal, clean faces, and can be many times the measured ones, above all on diamond, SiC and nitrides.", "warnings": ["Nothing tests whether the two crystals would react, or whether this interface could be grown. Other faces, endings or oxygen contents can give very different values."], "caution": "Some of these results are doubtful; see the notes after them.", "substrate": {"formula": "Ca3SnO", "space_group": "Pm-3m", "lattice_lengths_A": [4.809, 4.809, 4.809], "face": "(110)", "cells_in_the_ending": 1, "outer_planes_before_relaxing": "Ca, CaSnO at 1.7 Å", "hse06_gap_eV": 0.24, "spin_orbit_coupling_included": true, "bare_ionisation_energy_eV": 1.86, "bare_electron_affinity_eV": 1.62}, "film": {"formula": "As", "space_group": "R-3m", "lattice_lengths_A": [3.765, 3.765, 10.711], "face": "(0001)", "cells_in_the_ending": 1, "outer_planes_before_relaxing": "As, As at 1.3 Å", "bare_work_function_eV": 4.56}, "fit": "8 cells of As(0001) on 3 of Ca₃SnO(110), with [10-10] along [1-10], in 98.1 Å² and 169 atoms; the film is strained by +4.3% and −4.2% in the plane and +0.5% along its normal", "values": {"electron_barrier_eV": 0.65, "hole_barrier_eV": -0.41, "work_of_separation_J_per_m2": 0.85, "shortest_distance_across_A": 2.75, "interface_dipole_eV": 2.29}, "standard_errors": {"electron_barrier_eV": 0.41, "hole_barrier_eV": 0.41}, "definitions": {"electron_barrier_eV": "The substrate's conduction edge less the Fermi level.", "hole_barrier_eV": "The Fermi level less the substrate's valence edge.", "work_of_separation_J_per_m2": "The energy to part the interface into two relaxed slabs, with the film still strained.", "shortest_distance_across_A": "The shortest distance between an atom of the substrate and one of the film.", "interface_dipole_eV": "How far joining raises the film's levels against the substrate's, from where a common vacuum level puts them.", "standard_errors": "Rough allowances for tied endings, a field in a slab or charge in r²SCAN's bands. They aren't statistical, and leave out the method's own error."}, "search": ["the learned potential PET-MAD, with D3's dispersion, relaxed 32 placings, and has a work of separation of 0.92 J/m² for this one", "Ca₃SnO ends, before relaxing and in one cell of its face, in Ca, CaSnO at 1.7 Å", "As ends, before relaxing and in one cell of its face, in As, As at 1.3 Å"], "other_endings": [], "bonding": "shortest distance across 2.75 Å (As–Ca, the film's atom first); contacts within 1.17 times their covalent radii and 0.7 Å of both atoms' shortest: As–Ca 15.3 per nm² at 2.75–3.45 Å, As–Sn 2.0 per nm² at 2.77 Å", "structure": {"cell_A": [[0.0, 6.801, 0.0], [-14.426, 0.0, 0.0], [0.0, 0.0, 50.4]], "symbols": "Ca Ca Sn O Ca Ca Ca Sn O Ca Ca Ca Sn O Ca Ca Ca Sn O Ca Ca Ca Sn O Ca Ca Ca Sn O Ca Ca Ca Sn O Ca Ca Ca Sn O Ca Ca Ca Sn O Ca Ca Ca Sn O Ca Ca Ca Sn O Ca Ca Ca Sn O Ca Ca Ca Sn O Ca Ca Ca Sn O Ca Ca Ca Sn O Ca Ca Ca Sn O Ca Ca Ca Sn O Ca Ca Ca Sn O Ca Ca Ca Sn O Ca Ca Ca Sn O Ca Ca Ca Sn O Ca As As As As As As As As As As As As As As As As As As As As As As As As As As As As As As As As As As As As As As As As As As As As As As As As As As As As As As As As As As As As As As As As", "substrate_atoms": 105, "positions_from_the_learned_potential_A": [[-7.22, 5.44, 6.52], [-9.62, 3.31, 7.83], [-9.62, 6.73, 7.92], [-7.22, 3.6, 7.87], [-7.21, 1.62, 9.36], [-7.21, 5.02, 9.7], [-9.62, 0.03, 11.27], [-9.62, 3.36, 11.28], [-7.22, 6.8, 11.3], [-7.21, 5.1, 12.95], [-7.21, 1.7, 12.95], [-9.62, 3.4, 14.65], [-9.62, 0.0, 14.65], [-7.21, 3.4, 14.65], [-7.21, 1.7, 16.35], [-7.21, 5.1, 16.35], [-9.62, 0.0, 18.05], [-9.62, 3.4, 18.05], [-7.21, 0.0, 18.05], [-7.21, 5.1, 19.75], [-7.21, 1.7, 19.75], [-9.62, 3.4, 21.45], [-9.62, 0.0, 21.45], [-7.21, 3.4, 21.45], [-7.21, 1.7, 23.15], [-7.21, 5.1, 23.15], [-9.62, 0.03, 24.84], [-9.64, 3.38, 24.83], [-7.22, 6.78, 24.82], [-7.22, 4.93, 26.4], [-7.22, 1.66, 26.75], [-9.74, 3.2, 28.62], [-9.65, 6.62, 28.12], [-7.21, 3.48, 28.17], [-7.21, 5.28, 29.49], [-2.41, 5.44, 6.52], [-4.81, 3.31, 7.83], [-4.81, 6.73, 7.92], [-2.41, 3.6, 7.87], [-2.41, 1.62, 9.36], [-2.41, 5.02, 9.7], [-4.81, 0.03, 11.27], [-4.81, 3.36, 11.28], [-2.41, 6.8, 11.3], [-2.4, 5.1, 12.95], [-2.4, 1.7, 12.95], [-4.81, 3.4, 14.65], [-4.81, 0.0, 14.65], [-2.4, 3.4, 14.65], [-2.4, 1.7, 16.35], [-2.4, 5.1, 16.35], [-4.81, 0.0, 18.05], [-4.81, 3.4, 18.05], [-2.4, 0.0, 18.05], [-2.4, 5.1, 19.75], [-2.4, 1.7, 19.75], [-4.81, 3.4, 21.45], [-4.81, 0.0, 21.45], [-2.4, 3.4, 21.45], [-2.4, 1.7, 23.15], [-2.4, 5.1, 23.15], [-4.81, 0.03, 24.84], [-4.79, 3.38, 24.83], [-2.43, 6.79, 24.82], [-2.33, 4.98, 26.46], [-2.36, 1.67, 26.7], [-4.69, 3.21, 28.61], [-4.78, 6.64, 28.12], [-2.35, 3.53, 28.24], [-2.25, 5.43, 29.64], [-12.03, 5.44, 6.52], [-0.0, 3.31, 7.83], [-0.0, 6.73, 7.92], [-12.03, 3.6, 7.87], [-12.02, 1.62, 9.36], [-12.02, 5.02, 9.7], [-0.0, 0.03, 11.27], [-0.0, 3.36, 11.28], [-12.02, 6.8, 11.3], [-12.02, 5.1, 12.95], [-12.02, 1.7, 12.95], [0.0, 3.4, 14.65], [0.0, 0.0, 14.65], [-12.02, 3.4, 14.65], [-12.02, 1.7, 16.35], [-12.02, 5.1, 16.35], [0.0, 0.0, 18.05], [0.0, 3.4, 18.05], [-12.02, 0.0, 18.05], [-12.02, 5.1, 19.75], [-12.02, 1.7, 19.75], [0.0, 3.4, 21.45], [0.0, 0.0, 21.45], [-12.02, 3.4, 21.45], [-12.02, 1.7, 23.15], [-12.02, 5.1, 23.15], [-0.0, 0.03, 24.81], [-0.0, 3.37, 24.78], [-12.0, 6.79, 24.82], [-12.09, 4.97, 26.46], [-12.06, 1.66, 26.7], [-0.0, 3.11, 28.6], [-0.0, 6.72, 27.99], [-12.08, 3.53, 28.24], [-12.18, 5.44, 29.64], [-3.63, 6.45, 43.88], [-1.83, 0.8, 42.59], [-0.03, 2.11, 40.2], [-3.64, 6.68, 38.92], [-1.83, 1.01, 36.61], [-0.03, 2.15, 35.32], [-3.78, 0.07, 32.43], [-1.77, 1.21, 31.36], [-7.24, 6.45, 43.88], [-5.44, 0.8, 42.59], [-3.64, 2.11, 40.2], [-7.24, 6.68, 38.92], [-5.44, 1.01, 36.61], [-3.62, 2.17, 35.36], [-7.23, 0.17, 32.04], [-5.28, 0.9, 30.63], [-5.44, 3.05, 43.88], [-3.63, 4.2, 42.59], [-1.83, 5.51, 40.2], [-5.44, 3.28, 38.92], [-3.64, 4.41, 36.61], [-1.85, 5.56, 35.31], [-5.42, 3.32, 33.29], [-3.86, 4.36, 31.74], [-10.85, 6.45, 43.88], [-9.04, 0.8, 42.59], [-7.24, 2.11, 40.2], [-10.85, 6.68, 38.92], [-9.05, 1.01, 36.61], [-7.24, 2.17, 35.39], [-10.68, 0.07, 32.45], [-9.17, 0.89, 30.64], [-9.04, 3.05, 43.88], [-7.24, 4.2, 42.59], [-5.44, 5.51, 40.2], [-9.05, 3.28, 38.92], [-7.24, 4.41, 36.61], [-5.44, 5.46, 35.24], [-9.06, 3.31, 33.3], [-7.25, 4.19, 32.04], [-0.03, 6.45, 43.88], [-12.65, 0.8, 42.59], [-10.85, 2.11, 40.2], [-0.03, 6.68, 38.92], [-12.65, 1.01, 36.61], [-10.86, 2.17, 35.37], [-0.02, 0.05, 32.72], [-12.69, 1.21, 31.38], [-12.65, 3.05, 43.88], [-10.85, 4.2, 42.59], [-9.05, 5.51, 40.2], [-12.65, 3.28, 38.92], [-10.85, 4.41, 36.61], [-9.05, 5.46, 35.24], [-12.63, 3.31, 32.87], [-10.64, 4.36, 31.77], [-1.83, 3.05, 43.88], [-0.03, 4.2, 42.59], [-12.65, 5.51, 40.2], [-1.83, 3.28, 38.92], [-0.03, 4.41, 36.61], [-12.64, 5.56, 35.31], [-1.86, 3.31, 32.84], [-0.02, 4.51, 31.58]], "relaxed_positions_A": [[-7.22, 5.44, 6.52], [-9.62, 3.31, 7.83], [-9.62, 6.73, 7.92], [-7.22, 3.6, 7.87], [-7.21, 1.62, 9.36], [-7.21, 5.02, 9.7], [-9.62, 0.03, 11.27], [-9.62, 3.36, 11.28], [-7.22, 6.8, 11.3], [-7.21, 5.1, 12.95], [-7.21, 1.7, 12.95], [-9.62, 3.4, 14.65], [-9.62, 0.0, 14.65], [-7.21, 3.4, 14.65], [-7.21, 1.7, 16.35], [-7.21, 5.1, 16.35], [-9.62, 0.0, 18.05], [-9.62, 3.4, 18.05], [-7.21, 0.0, 18.05], [-7.21, 5.1, 19.75], [-7.21, 1.7, 19.75], [-9.62, 3.4, 21.45], [-9.62, 0.0, 21.45], [-7.21, 3.4, 21.45], [-7.21, 1.7, 23.15], [-7.21, 5.1, 23.15], [-9.62, 0.03, 24.82], [-9.63, 3.38, 24.86], [-7.21, 6.79, 24.83], [-7.21, 4.94, 26.41], [-7.22, 1.68, 26.72], [-9.74, 3.21, 28.56], [-9.64, 6.61, 28.11], [-7.21, 3.49, 28.15], [-7.22, 5.31, 29.5], [-2.41, 5.44, 6.52], [-4.81, 3.31, 7.83], [-4.81, 6.73, 7.92], [-2.41, 3.6, 7.87], [-2.41, 1.62, 9.36], [-2.41, 5.02, 9.7], [-4.81, 0.03, 11.27], [-4.81, 3.36, 11.28], [-2.41, 6.8, 11.3], [-2.4, 5.1, 12.95], [-2.4, 1.7, 12.95], [-4.81, 3.4, 14.65], [-4.81, 0.0, 14.65], [-2.4, 3.4, 14.65], [-2.4, 1.7, 16.35], [-2.4, 5.1, 16.35], [-4.81, 0.0, 18.05], [-4.81, 3.4, 18.05], [-2.4, 0.0, 18.05], [-2.4, 5.1, 19.75], [-2.4, 1.7, 19.75], [-4.81, 3.4, 21.45], [-4.81, 0.0, 21.45], [-2.4, 3.4, 21.45], [-2.4, 1.7, 23.15], [-2.4, 5.1, 23.15], [-4.81, 0.03, 24.83], [-4.79, 3.38, 24.86], [-2.43, 6.8, 24.82], [-2.34, 4.98, 26.46], [-2.36, 1.67, 26.69], [-4.7, 3.21, 28.56], [-4.79, 6.62, 28.11], [-2.36, 3.52, 28.21], [-2.25, 5.43, 29.66], [-12.03, 5.44, 6.52], [-0.0, 3.31, 7.83], [-0.0, 6.73, 7.92], [-12.03, 3.6, 7.87], [-12.02, 1.62, 9.36], [-12.02, 5.02, 9.7], [-0.0, 0.03, 11.27], [-0.0, 3.36, 11.28], [-12.02, 6.8, 11.3], [-12.02, 5.1, 12.95], [-12.02, 1.7, 12.95], [0.0, 3.4, 14.65], [0.0, 0.0, 14.65], [-12.02, 3.4, 14.65], [-12.02, 1.7, 16.35], [-12.02, 5.1, 16.35], [0.0, 0.0, 18.05], [0.0, 3.4, 18.05], [-12.02, 0.0, 18.05], [-12.02, 5.1, 19.75], [-12.02, 1.7, 19.75], [0.0, 3.4, 21.45], [0.0, 0.0, 21.45], [-12.02, 3.4, 21.45], [-12.02, 1.7, 23.15], [-12.02, 5.1, 23.15], [-0.0, 0.02, 24.8], [-0.0, 3.37, 24.8], [-12.0, 6.8, 24.82], [-12.09, 4.98, 26.46], [-12.07, 1.67, 26.68], [-0.0, 3.13, 28.55], [-0.0, 6.7, 27.98], [-12.07, 3.52, 28.21], [-12.19, 5.44, 29.66], [-3.63, 6.39, 43.83], [-1.82, 0.74, 42.54], [-0.02, 2.05, 40.14], [-3.63, 6.62, 38.87], [-1.83, 0.95, 36.55], [-0.02, 2.1, 35.29], [-3.78, 0.03, 32.42], [-1.77, 1.22, 31.43], [-7.23, 6.39, 43.83], [-5.43, 0.74, 42.54], [-3.63, 2.05, 40.14], [-7.24, 6.62, 38.87], [-5.43, 0.95, 36.55], [-3.63, 2.12, 35.33], [-7.23, 0.2, 32.08], [-5.28, 0.9, 30.62], [-5.43, 2.99, 43.83], [-3.63, 4.14, 42.54], [-1.83, 5.45, 40.14], [-5.43, 3.22, 38.87], [-3.63, 4.35, 36.55], [-1.84, 5.49, 35.26], [-5.44, 3.29, 33.28], [-3.82, 4.31, 31.79], [-10.84, 6.39, 43.83], [-9.04, 0.74, 42.54], [-7.24, 2.05, 40.14], [-10.84, 6.62, 38.87], [-9.04, 0.95, 36.55], [-7.24, 2.13, 35.38], [-10.69, 0.03, 32.42], [-9.18, 0.89, 30.62], [-9.04, 2.99, 43.83], [-7.23, 4.14, 42.54], [-5.43, 5.45, 40.14], [-9.04, 3.22, 38.87], [-7.24, 4.35, 36.55], [-5.43, 5.37, 35.16], [-9.03, 3.29, 33.29], [-7.24, 4.27, 32.05], [-0.02, 6.39, 43.83], [-12.64, 0.74, 42.54], [-10.84, 2.05, 40.14], [-0.02, 6.62, 38.87], [-12.65, 0.95, 36.55], [-10.84, 2.12, 35.34], [-0.02, 0.05, 32.76], [-12.7, 1.22, 31.44], [-12.64, 2.99, 43.83], [-10.84, 4.14, 42.54], [-9.04, 5.45, 40.14], [-12.65, 3.22, 38.87], [-10.84, 4.35, 36.55], [-9.04, 5.37, 35.16], [-12.62, 3.34, 32.97], [-10.65, 4.31, 31.8], [-1.82, 2.99, 43.83], [-0.02, 4.14, 42.54], [-12.64, 5.45, 40.14], [-1.83, 3.22, 38.87], [-0.02, 4.35, 36.55], [-12.63, 5.49, 35.26], [-1.85, 3.33, 32.96], [-0.02, 4.47, 31.66]], "largest_force_eV_per_A": 0.033}, "notes_on_the_results": {"warnings": ["r²SCAN all but closes Ca₃SnO's gap, so its edges are less sure.", "The Fermi level has reached r²SCAN's own valence band, whose carriers hold it back, so the barriers are less sure. The edges are read just behind the relaxed atoms.", "A negative barrier's size isn't reliable, since the edges were corrected after the charge had settled, and the k-mesh misses the band's extremum. It means that there is little or no barrier, and that the other is about the gap."]}, "run_times": ["structure search with the learned potential PET-MAD and D3 (169 atoms): 224 s on 16 vCPUs (AMD EPYC).", "r²SCAN+rVV10 potentials and edges of a bulk crystal in our DFT code (5 atoms): 4 s on 16 vCPUs (AMD EPYC).", "HSE06 band edges of a bulk crystal in our DFT code (5 atoms): 8 s on 16 vCPUs (AMD EPYC).", "r²SCAN+rVV10 relaxation of a slab in our DFT code, 3 runs (64 to 169 atoms): 55 to 1,844 s each on 16 vCPUs (AMD EPYC).", "r²SCAN+rVV10 single point of a slab in our DFT code, 3 runs (64 to 169 atoms): 53 to 559 s each on 16 vCPUs (AMD EPYC, Intel Xeon)."]}